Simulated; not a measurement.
{"subject": "Segregation of C to the Σ9 (221)[1-10] symmetric tilt boundary of Mo (bcc)", "series": ["Guests at the Σ9 (221)[1-10] symmetric tilt boundary of Mo (bcc), in which the guest changes", "C at the grain boundaries of Mo (bcc), in which the boundary changes", "C at the Σ9 (221)[1-10] symmetric tilt boundary of bcc metals, in which the host changes"], "method": "Plane-wave PAW r²SCAN, at a cutoff of 450 eV, with no spin–orbit coupling, zero-point energy or entropy. The periodic cell has 144 sites and one guest for every 0.89 nm² of the boundary, 9.5 Å from its images. Its size is fixed, and its second boundary, whose atoms are held, is 12.9 Å away. The learned potential PET-MAD proposed forms at the boundary from 177 starts. r²SCAN relaxed 19 of those forms, mostly the likeliest to be lowest. The perfect crystal, in a cell of 128 sites, was searched likewise. The starts had the guest both on sites and in holes, and an atom that it replaces goes to the perfect crystal. A guest beside a vacancy wasn't tried, and a large one may lie lower there. Relaxations ran to 0.015 eV/Å, looser than the program's default, on 4 k-points with a Gaussian smearing of 0.25 eV. Each energy is a single point on 26 k-points, at a smearing of 0.15 eV, with a search for lower electronic states, extrapolated to no smearing. In those the program solves a few k-points and interpolates to the rest, which isn't its default, and the search's trials take a coarser mesh. The other cells' meshes are about as dense. The other methods are such single points on r²SCAN's lowest structures, scaled to their own volume of Mo: PBEsol (390 eV, lengths × 0.9932) and RPBE (390 eV, lengths × 1.008). Neighbours are an element's atoms up to 1.25 times as far as its nearest. A segregation energy is a form's energy less that of the guest's lowest form in the perfect crystal, so a negative one means that the boundary binds it. Whether the guest would dissolve or precipitate isn't tested.", "known_errors": "In our tests on 14 cases in metals, twice the area moved the lowest segregation energy by 0.04 eV on average (6% of the mean size, and at most 0.20 eV), and the change in the work of separation by 0.05 eV on average (5% of the mean size, and at most 0.39 eV). Harder searches on other potentials found a form over 0.05 eV lower, in the bulk or at the boundary, in none of 40 random cases, and on the faces in 1 of 40.", "lab_check": "This sort missed its lab check, of segregation energies in metals. Differences between guests' enthalpies in one metal were off by 0.43 eV, or 139% of their measured size. The median of three of our higher-energy boundaries stood for a polycrystal. Ours is the lowest site's energy at 0 K, while a measurement is made hot, and averages over many sites.", "clean_boundary": {"method": "r²SCAN", "crystal": "bcc", "sigma": 9, "disorientation_deg": 38.94, "energy_J_m2": 2.258, "excess_volume_A": 0.25, "work_of_separation_J_m2": 4.32, "roomiest_hole_radius_A": 2.11, "roomiest_hole_radius_in_the_bulk_A": 1.76, "repeat_in_coincidence_cells": 1, "found_by": "A search of 2,427 trials on interatomic potentials, ranked by the learned PET-MAD, varied the grains' slide, the boundary's number of atoms and its repeat, at the crystal's composition. r²SCAN relaxed the lowest candidates, and this is the lowest of those that ended soundly, or the simplest that ties with it. Another form lies within 3% of its energy."}, "in_the_perfect_crystal": [{"form": "interstitial", "r²SCAN": {"nearest_site_of_the_clean_cell_A": 1.58, "guest_to_neighbours_A": {"Mo": [1.94, 1.94, 2.18, 2.18, 2.18, 2.18]}, "guest_Voronoi_volume_A3": 9.2, "largest_move_of_the_host_A": 0.37, "guest_Bader_charge_e": -1.55}}, {"form": "in place of Mo", "r²SCAN": {"site_without_the_guest": {"neighbours": "14 Mo at a mean 2.91 Å", "Voronoi_volume_A3": 15.6}, "guest_off_that_site_A": 1.31, "guest_to_neighbours_A": {"Mo": [2.12, 2.12, 2.12, 2.12, 2.12]}, "guest_Voronoi_volume_A3": 13.0, "largest_move_of_the_host_A": 0.28, "guest_Bader_charge_e": -1.35, "above_the_lowest_eV": 1.39}}], "at_the_boundary": [{"form": "interstitial, 0.6 Å from the plane", "such_places_per_nm2": 6.72, "r²SCAN": {"nearest_site_of_the_clean_cell_A": 1.9, "guest_to_neighbours_A": {"Mo": [2.08, 2.11, 2.11, 2.12, 2.12, 2.16]}, "guest_Voronoi_volume_A3": 9.9, "largest_move_of_the_host_A": 0.21, "guest_Bader_charge_e": -1.54, "segregation_energy_eV": -2.23}}, {"form": "interstitial, 0.9 Å from the plane", "such_places_per_nm2": 6.72, "r²SCAN": {"nearest_site_of_the_clean_cell_A": 1.94, "guest_to_neighbours_A": {"Mo": [2.13, 2.14, 2.14, 2.17, 2.18, 2.22]}, "guest_Voronoi_volume_A3": 10.6, "largest_move_of_the_host_A": 0.19, "guest_Bader_charge_e": -1.5, "segregation_energy_eV": -2.07}}, {"form": "interstitial, 0.8 Å from the plane", "such_places_per_nm2": 3.36, "r²SCAN": {"nearest_site_of_the_clean_cell_A": 1.82, "guest_to_neighbours_A": {"Mo": [2.05, 2.07, 2.09, 2.09, 2.09]}, "guest_Voronoi_volume_A3": 11.5, "largest_move_of_the_host_A": 0.26, "guest_Bader_charge_e": -1.37, "segregation_energy_eV": -2.0}}, {"form": "interstitial, 2.0 Å from the plane", "such_places_per_nm2": 6.72, "r²SCAN": {"nearest_site_of_the_clean_cell_A": 1.37, "guest_to_neighbours_A": {"Mo": [2.12, 2.13, 2.14, 2.14, 2.21, 2.27]}, "guest_Voronoi_volume_A3": 10.7, "largest_move_of_the_host_A": 0.9, "guest_Bader_charge_e": -1.49, "segregation_energy_eV": -1.87}}, {"form": "interstitial, 1.8 Å from the plane", "such_places_per_nm2": 3.36, "r²SCAN": {"nearest_site_of_the_clean_cell_A": 1.29, "guest_to_neighbours_A": {"Mo": [2.05, 2.09, 2.1, 2.1, 2.12]}, "guest_Voronoi_volume_A3": 11.6, "largest_move_of_the_host_A": 0.93, "guest_Bader_charge_e": -1.38, "segregation_energy_eV": -1.79}}, {"form": "interstitial, 2.1 Å from the plane", "such_places_per_nm2": 6.72, "r²SCAN": {"nearest_site_of_the_clean_cell_A": 1.42, "guest_to_neighbours_A": {"Mo": [2.04, 2.04, 2.15, 2.15, 2.18, 2.19]}, "guest_Voronoi_volume_A3": 9.9, "largest_move_of_the_host_A": 0.76, "guest_Bader_charge_e": -1.52, "segregation_energy_eV": -1.48}}, {"form": "in place of Mo, 2.6 Å from the plane", "such_places_per_nm2": 3.36, "r²SCAN": {"site_without_the_guest": {"neighbours": "11 Mo at a mean 2.83 Å", "Voronoi_volume_A3": 16.0}, "guest_off_that_site_A": 1.02, "guest_to_neighbours_A": {"Mo": [2.03, 2.11, 2.23, 2.26, 2.26, 2.29, 2.29]}, "guest_Voronoi_volume_A3": 9.8, "largest_move_of_the_host_A": 1.16, "guest_Bader_charge_e": -1.5, "segregation_energy_eV": -1.43}}, {"form": "interstitial, 1.5 Å from the plane", "such_places_per_nm2": 3.36, "r²SCAN": {"nearest_site_of_the_clean_cell_A": 1.49, "guest_to_neighbours_A": {"Mo": [2.03, 2.04, 2.19, 2.19, 2.23, 2.29]}, "guest_Voronoi_volume_A3": 10.2, "largest_move_of_the_host_A": 0.66, "guest_Bader_charge_e": -1.53, "segregation_energy_eV": -1.39}}, {"form": "in place of Mo, 0.7 Å from the plane (the tightest site)", "such_places_per_nm2": 3.36, "r²SCAN": {"site_without_the_guest": {"neighbours": "10 Mo at a mean 2.74 Å", "Voronoi_volume_A3": 14.9}, "guest_off_that_site_A": 0.87, "guest_to_neighbours_A": {"Mo": [2.14, 2.19, 2.22, 2.23, 2.23, 2.24]}, "guest_Voronoi_volume_A3": 11.4, "largest_move_of_the_host_A": 0.55, "guest_Bader_charge_e": -1.47, "segregation_energy_eV": -1.38}}, {"form": "interstitial, 1.7 Å from the plane", "such_places_per_nm2": 6.72, "r²SCAN": {"nearest_site_of_the_clean_cell_A": 1.51, "guest_to_neighbours_A": {"Mo": [1.98, 2.03, 2.09, 2.1, 2.21, 2.22]}, "guest_Voronoi_volume_A3": 9.4, "largest_move_of_the_host_A": 0.47, "guest_Bader_charge_e": -1.56, "segregation_energy_eV": -1.27}}, {"form": "interstitial, 1.3 Å from the plane", "such_places_per_nm2": 3.36, "r²SCAN": {"nearest_site_of_the_clean_cell_A": 1.56, "guest_to_neighbours_A": {"Mo": [2.0, 2.04, 2.05, 2.07, 2.2, 2.2]}, "guest_Voronoi_volume_A3": 9.2, "largest_move_of_the_host_A": 0.45, "guest_Bader_charge_e": -1.53, "segregation_energy_eV": -1.25}}, {"form": "interstitial, 1.0 Å from the plane", "such_places_per_nm2": 3.36, "r²SCAN": {"nearest_site_of_the_clean_cell_A": 1.56, "guest_to_neighbours_A": {"Mo": [1.96, 2.0, 2.13, 2.21, 2.21, 2.25]}, "guest_Voronoi_volume_A3": 9.7, "largest_move_of_the_host_A": 0.43, "guest_Bader_charge_e": -1.58, "segregation_energy_eV": -1.22}}, {"form": "interstitial, 2.6 Å from the plane", "such_places_per_nm2": 3.36, "r²SCAN": {"nearest_site_of_the_clean_cell_A": 1.29, "guest_to_neighbours_A": {"Mo": [2.05, 2.05, 2.19, 2.19, 2.21, 2.27]}, "guest_Voronoi_volume_A3": 10.1, "largest_move_of_the_host_A": 0.93, "guest_Bader_charge_e": -1.54, "segregation_energy_eV": -1.22}}, {"form": "in place of Mo, 2.1 Å from the plane", "such_places_per_nm2": 3.36, "r²SCAN": {"site_without_the_guest": {"neighbours": "7 Mo at a mean 2.68 Å", "Voronoi_volume_A3": 16.2}, "guest_off_that_site_A": 0.83, "guest_to_neighbours_A": {"Mo": [2.08, 2.1, 2.1, 2.14, 2.22]}, "guest_Voronoi_volume_A3": 12.2, "largest_move_of_the_host_A": 0.91, "guest_Bader_charge_e": -1.38, "segregation_energy_eV": -1.13}}, {"form": "interstitial, 3.2 Å from the plane", "such_places_per_nm2": 6.72, "r²SCAN": {"nearest_site_of_the_clean_cell_A": 1.33, "guest_to_neighbours_A": {"Mo": [2.06, 2.07, 2.14, 2.15, 2.17, 2.23]}, "guest_Voronoi_volume_A3": 10.2, "largest_move_of_the_host_A": 1.03, "guest_Bader_charge_e": -1.51, "segregation_energy_eV": -1.01}}, {"form": "interstitial, 3.1 Å from the plane", "such_places_per_nm2": 6.72, "r²SCAN": {"nearest_site_of_the_clean_cell_A": 1.35, "guest_to_neighbours_A": {"Mo": [1.99, 2.04, 2.12, 2.15, 2.17, 2.18]}, "guest_Voronoi_volume_A3": 9.5, "largest_move_of_the_host_A": 0.67, "guest_Bader_charge_e": -1.58, "segregation_energy_eV": -0.86}}, {"form": "interstitial, 2.7 Å from the plane", "such_places_per_nm2": 3.36, "r²SCAN": {"nearest_site_of_the_clean_cell_A": 1.28, "guest_to_neighbours_A": {"Mo": [1.99, 2.04, 2.12, 2.15, 2.16, 2.17]}, "guest_Voronoi_volume_A3": 9.4, "largest_move_of_the_host_A": 0.72, "guest_Bader_charge_e": -1.57, "segregation_energy_eV": -0.78}}], "lowest_form": {"segregation_energy_eV": {"r²SCAN": -2.23, "PBEsol": -2.19, "RPBE": -2.04}, "agreement": "The methods agree on the sign. In r²SCAN, PBEsol and RPBE the boundary binds the guest. They span 0.19 eV, or 9% of the largest."}, "cohesion": {"method": "The cell is parted at the weakest cut that was found for the clean boundary (others may be as weak) by 13 Å of vacuum, with a dipole correction, and relaxed. The change in the work of separation is the guest's energy on the faces less that in its lowest form at the boundary (Rice and Wang's measure), so a positive one strengthens it and a negative one embrittles it. This is ideal brittle parting, with no plasticity, and it matters only as far as the guest gathers there. r²SCAN relaxed 9 of the potential's forms on the faces.", "lab_check": "This sort passed its lab check, of the sign of a guest's effect on cohesion in metals. Most of those measurements are loose, and the size of the change is unchecked.", "with_the_guest_in_its_lowest_form_on_or_just_under_either_face": {"form": "in place of Mo, 0.3 Å beneath the outermost plane of a face", "r²SCAN": {"site_without_the_guest": {"neighbours": "6 Mo at a mean 2.74 Å"}, "guest_off_that_site_A": 1.45, "guest_to_neighbours_A": {"Mo": [1.99, 2.09, 2.15, 2.15]}, "largest_move_of_the_host_A": 0.43, "guest_Bader_charge_e": -1.3, "change_in_work_function_eV": 0.07, "segregation_energy_eV": -1.69}, "change_in_work_of_separation_eV_per_guest": {"r²SCAN": 0.54, "PBEsol": 0.64, "RPBE": 0.5}, "at_this_coverage": {"r²SCAN": {"J_m2": 0.1, "percent_of_the_clean_work": 2.2}}, "agreement": "The methods agree on the sign. In r²SCAN, PBEsol and RPBE it raises the work of separation of the boundary. They span 0.14 eV, or 22% of the largest."}, "with_the_guest_left_where_that_cut_finds_it": {"form": "added, in the outermost plane of a face", "r²SCAN": {"guest_to_neighbours_A": {"Mo": [2.05, 2.06, 2.14, 2.17]}, "largest_move_of_the_host_A": 0.3, "guest_Bader_charge_e": -1.27, "change_in_work_function_eV": 0.12, "segregation_energy_eV": -1.62}, "change_in_work_of_separation_eV_per_guest": {"r²SCAN": 0.61, "PBEsol": 0.64, "RPBE": 0.55}, "at_this_coverage": {"r²SCAN": {"J_m2": 0.11, "percent_of_the_clean_work": 2.5}}, "agreement": "The methods agree on the sign. In r²SCAN, PBEsol and RPBE it raises the work of this parting, which isn't the easiest. They span 0.09 eV, or 14% of the largest."}}, "structure": {"about": "The lowest form at the boundary, relaxed in r²SCAN, in Å, from the guest outwards. The boundary is normal to z.", "cell": [[6.684, 6.684, 0.0], [-6.684, 6.684, 0.0], [0.0, 0.0, 25.712]], "atoms": "C 0.00 0.00 0.00; Mo 0.92 0.77 -1.69; Mo -1.51 -0.59 1.35; Mo 0.88 0.95 1.67; Mo -1.40 -0.83 -1.36; Mo 0.88 -1.88 0.44; Mo -1.32 1.71 -0.04; Mo 0.90 3.29 -0.01; Mo 3.16 -0.54 1.26; Mo 3.14 -0.73 -1.34; Mo 3.11 1.72 -0.02; Mo 0.87 -1.22 3.26; Mo -1.34 2.38 -2.37; Mo -1.36 2.54 2.29; Mo 0.89 -1.41 -3.30; Mo -1.35 -3.46 0.01; Mo -3.56 0.74 -1.65; Mo -1.33 0.07 -3.83; Mo -1.35 0.27 3.85; Mo -1.36 -2.73 2.74; Mo -3.59 1.00 1.74; Mo -3.61 -1.94 0.42; Mo -1.33 -2.93 -2.81; Mo 3.14 2.37 -2.36; Mo 3.11 2.54 2.30; Mo 3.11 -3.45 -0.01; Mo 0.90 1.56 -4.35; Mo 0.88 1.76 4.34; Mo 0.90 3.79 -2.77; Mo 0.88 -4.14 2.30; Mo 0.87 3.98 2.70; Mo 3.11 -2.69 2.71; Mo 3.10 0.26 3.82; Mo -1.33 4.73 0.41; Mo 3.12 0.06 -3.83; Mo 0.90 -4.31 -2.36; Mo 0.88 -4.94 -0.02; Mo -3.61 -1.22 3.30; Mo -3.57 -1.41 -3.28; Mo 3.12 -2.89 -2.78; Mo 5.35 0.75 -1.67; Mo 5.34 0.98 1.73; Mo -3.56 1.54 -4.33; Mo -1.35 -1.95 5.39; Mo -3.58 1.76 4.34; Mo -1.33 3.05 -4.89; Mo -5.80 -0.53 1.25; Mo -1.34 -2.17 -5.41; Mo 0.88 -0.46 5.90; Mo -5.80 -0.70 -1.33; Mo -1.35 3.26 4.85; Mo 0.88 -3.43 4.86; Mo 0.89 -0.68 -5.91; Mo 0.90 -3.65 -4.89; Mo -1.33 5.27 -3.26; Mo 5.34 -1.22 3.27; Mo 3.10 -1.95 5.38; Mo 3.12 3.04 -4.89; Mo 3.12 -2.17 -5.40; Mo 3.10 3.25 4.85; Mo -1.34 0.81 -6.44; Mo -1.35 1.03 6.44; Mo -1.35 -4.93 4.34; Mo -1.33 -5.15 -4.35; Mo -3.58 -0.46 5.91; Mo -5.79 0.07 -3.82; Mo -3.57 -0.67 -5.92; Mo -5.81 0.25 3.83; Mo 0.89 4.52 -5.40; Mo 3.12 0.80 -6.44; Mo 3.10 1.03 6.44; Mo 0.87 4.73 5.39; Mo 0.89 2.30 -6.97; Mo 0.88 2.51 6.96; Mo 5.33 -0.46 5.90; Mo 0.88 -2.67 7.47; Mo 5.35 -0.68 -5.92; Mo 0.89 -2.90 -7.50; Mo -3.56 2.30 -6.97; Mo -1.35 -1.20 7.99; Mo -3.58 2.51 6.96; Mo -1.35 -4.17 6.96; Mo -1.34 -1.42 -8.02; Mo -1.34 -4.39 -6.98; Mo -1.34 3.78 -7.49; Mo 0.89 0.07 -8.54; Mo 0.88 0.30 8.54; Mo -1.35 4.01 7.47; Mo 0.88 -5.65 6.44; Mo 3.11 -1.20 7.99; Mo -5.79 0.81 -6.44; Mo -3.58 -2.68 7.48; Mo 3.12 -1.42 -8.02; Mo -3.57 -2.90 -7.50; Mo -3.57 0.07 -8.54; Mo -3.58 0.30 8.54; Mo -1.34 1.57 -9.04; Mo -1.35 1.78 9.05; Mo 0.89 5.26 -8.02; Mo 3.12 1.57 -9.05; Mo 3.11 1.78 9.05; Mo 0.88 5.48 7.99; Mo 5.34 0.30 8.54; Mo 5.34 0.07 -8.54; Mo 0.89 3.04 -9.61; Mo 0.88 3.26 9.62; Mo -1.35 -3.42 9.61; Mo 0.88 -1.94 10.09; Mo 0.88 -4.91 9.05; Mo -1.34 -3.64 -9.61; Mo 0.89 -2.16 -10.16; Mo 0.89 -5.11 -9.04; Mo -1.34 -0.51 10.50; Mo 3.11 -3.42 9.61; Mo -1.34 -0.72 -10.57; Mo -3.57 3.04 -9.61; Mo -3.58 -1.94 10.09; Mo 3.11 -0.51 10.50; Mo -3.57 -2.16 -10.16; Mo 3.12 -0.71 -10.57; Mo 0.88 0.85 -11.13; Mo -1.34 4.52 -10.16; Mo -1.35 4.75 10.09; Mo 0.88 1.11 11.22; Mo -3.57 0.85 -11.13; Mo -3.57 1.11 11.22; Mo -1.35 2.58 11.52; Mo -1.35 2.36 -11.62; Mo -5.80 -0.51 10.50; Mo -5.80 -0.71 -10.57; Mo 3.11 2.58 11.52; Mo 0.88 -4.10 11.52; Mo 3.11 2.36 -11.62; Mo 5.34 0.85 -11.13; Mo 0.88 -4.32 -11.62; Mo 5.34 1.11 11.22; Mo -1.34 -2.92 -12.44; Mo -1.34 0.11 12.83; Mo 0.88 -1.40 -12.86; Mo 0.88 3.77 -12.44; Mo 3.11 -2.92 -12.44; Mo 3.11 0.11 12.83; Mo -3.57 -1.40 -12.86; Mo -1.34 5.28 -12.86; Mo -5.80 0.11 12.83"}, "run_times": ["relaxations with the learned potential PET-MAD, which propose the guest's sites, 3 runs (128 to 144 atoms): 76 to 720 s each on 16 vCPUs (AMD EPYC, Intel Xeon).", "r²SCAN relaxation, 36 runs (128 to 145 atoms): 161 to 2,021 s each on 8 vCPUs (AMD EPYC, Intel Xeon).", "r²SCAN single point, with a search for lower electronic states, in the DFT code, 3 runs (128 to 145 atoms): 340 to 1,409 s each on 16 vCPUs (AMD EPYC, Intel Xeon).", "r²SCAN single point, with a search for lower electronic states, in the DFT code, 20 runs (129 to 145 atoms): 35 to 71 s each on one H200.", "r²SCAN single point, with a search for lower electronic states, in the DFT code (128 atoms): 37 s on one H100.", "PBEsol stresses of the perfect crystal, for its lattice, in the DFT code (1 atoms): 5 s on 16 vCPUs (AMD EPYC).", "PBEsol single point, with a search for lower electronic states, in the DFT code (129 atoms): 225 s on 16 vCPUs (AMD EPYC).", "PBEsol single point, with a search for lower electronic states, in the DFT code, 6 runs (128 to 145 atoms): 23 to 34 s each on one H200.", "RPBE stresses of the perfect crystal, for its lattice, in the DFT code (1 atoms): 4 s on 16 vCPUs (AMD EPYC).", "RPBE single point, with a search for lower electronic states, in the DFT code (129 atoms): 192 s on 16 vCPUs (AMD EPYC).", "RPBE single point, with a search for lower electronic states, in the DFT code, 6 runs (128 to 145 atoms): 22 to 50 s each on one H200.", "r²SCAN relaxation, in which at least one calculation stopped for want of memory: 480 s on 8 vCPUs (AMD EPYC).", "r²SCAN relaxation, 13 runs (144 to 145 atoms): 15 to 31 s each on one H200.", "r²SCAN relaxation, 2 runs (143 atoms): 1,083 to 1,719 s each on 16 vCPUs (Intel Xeon)."]}